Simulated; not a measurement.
{"reaction": "RhH2Cl + SiH4 → RhH3 + SiH3Cl", "what": "Exchange of ligands in the gas: Cl on Rh changes places with H on the Si of SiH4.", "about": "One reaction of two uncharged molecules in the gas. The first is a precursor for atomic layer or chemical vapour deposition, a fragment of one or the product of its earlier exchanges, and the other a co-reactant, etchant, by-product or radical that it may meet. Such reactions run where doses overlap, and are only analogues of those on a surface. The reaction was listed by rule, so the same pair may react faster in another way, and its molecules may never have been made. Each is taken as a monomer, though some, such as BH3 and many of Al's, dimerise. Formulas show which atoms are joined, and no multiple bonds.", "method": {"program": "PySCF 2.15.1, in Gaussian basis sets with density fitting. Elements beyond Kr have scalar-relativistic core potentials, and lighter ones no relativity.", "search": "The learned potential OrbMol-v2 searched each molecule's shapes, conformers and spins. It sought the path from random guesses with the bonds half made, and by drawing the free molecules together, and followed each saddle down on both sides. Isomers of one complex are taken to interconvert freely.", "structures": "The lowest few forms of each molecule and the lowest path's saddles were relaxed in ωB97X-D3(BJ), in def2-TZVP with def2-SVP on C and H. So were that path's intermediates, and the reactants' complex and the deepest one where the potential binds them by over 34 kJ/mol, in one whole spin. That functional also gave the harmonic vibrations (by finite differences), the dipoles, the Mayer bond orders and the Hirshfeld charges, whose free atoms are spherical, spin-restricted Hartree–Fock ones.", "energies": "Single points on those structures in def2-TZVPD, with no counterpoise correction. ωB97M-V is the main method, and each molecule has the spin that is lowest in it. Open shells are unrestricted, and so is a singlet saddle, pair's complex or molecule with a partly filled d shell, where ωB97X-D3(BJ) finds that lower. Those states were tested for stability only in that functional, from which the others start. The d⁰ molecules of Cr, Ru and Os were tested too, unless a doubt says otherwise, but are taken as open shells only where all four functionals prefer that by 8 kJ/mol or more, since exact exchange favours it. Other singlet molecules are restricted and untested. r²SCAN has no exact exchange, and usually puts barriers too low. Spin–orbit coupling is left out, but for the levels of free O, OH and halogen atoms, which are from separate first-order PBE0 runs in our DFT code.", "CCSD(T)": "On restricted Hartree–Fock orbitals with a frozen core, in def2-TZVPP, plus MP2's change on going to def2-QZVPP. It isn't extrapolated to a complete basis. Transition metals' outer s and p shells, and the d shells of Ga to Br and In to I, are correlated in these valence bases with no counterpoise correction, which overbinds their saddles and complexes (by up to 26 kJ/mol, or 39%, in a few tests in MP2).", "thermal_terms": "Ideal gases at 1 bar, of rigid rotors with unscaled harmonic vibrations, each in one conformer. The entropy of modes under about 100 cm⁻¹ is damped by Grimme's formula. All the methods share these terms."}, "known_errors": ["Against measurements on small molecules, ωB97M-V missed three of our five marks. Its reaction enthalpies are off by 7 kJ/mol on average (8%) in 27 cases with no transition metal, which passed, and by 20 (24%) in 14 with one, which missed. Its 16 rates of abstraction are off threefold on average, which passed. Its 12 other rates are off twentyfold, and their changes between like cases by 106%, which missed. The worst are its only two of transition metals: Ti(NMe2)4 with NH3 is ten million times too slow, for no known reason, and Fe(CO)4 with H2, which changes spin, 20,000 times too fast. Its 20 activation energies are off by 7 kJ/mol (42%), which missed. In that order CCSD(T), which lacks that Ti case, is off by 6%, 16%, elevenfold, eightfold and 21%. Four more cases have no calculated rate. Nearly all the rates are of silanes and germanes, and none is of Mo, W, Ru, Rh or Ir, nor of an exchange between centres, a silylation, an addition to an oxo or a transfer of O.", "In 47 random cases with a rate, most of them small, a separate search from other random starts gave one over ten times higher in 1 (2%), by 300,000 times, and over ten times lower in 2.", "DFT refines only the potential's lowest saddle for a stage, unless that fails. "], "molecules": {"RhH2Cl": {"spin": "singlet", "reacting_bonds": ["Rh–Cl 2.18 Å, order 1.04"], "charges_e": ["Rh +0.34"], "dipole_D": 3.88, "symmetry_number": 1}, "SiH4": {"spin": "singlet", "reacting_bonds": ["Si–H 1.48 Å, order 0.96"], "charges_e": ["Si +0.29"], "dipole_D": 0.0, "symmetry_number": 12}, "RhH3": {"spin": "singlet", "reacting_bonds": ["Rh–H 1.51 Å, order 0.96"], "charges_e": ["Rh +0.23"], "dipole_D": 2.83, "symmetry_number": 3}, "SiH3Cl": {"spin": "singlet", "reacting_bonds": ["Si–Cl 2.05 Å, order 1.13"], "charges_e": ["Si +0.34"], "dipole_D": 1.34, "symmetry_number": 3}}, "reaction_enthalpy_at_298_K_kJ_mol": {"ωB97M-V": -49.7, "PW6B95-D3(BJ)": -46.6, "PBE0-D3(BJ)": -51.0, "r²SCAN-D4": -48.7, "CCSD(T)": -53.3, "range": "6.7 kJ/mol, 13% of their mean size", "signs": "agree"}, "of_which_zero_point_kJ_mol": 0.0, "reaction_entropy_at_298_K_J_mol_K": -0.3, "ωB97M-V_reaction_free_energy_at_1_bar_kJ_mol": {"100 °C": -49.6, "200 °C": -49.6, "300 °C": -49.6, "400 °C": -49.5}, "paths": [{"whole_spin": "singlet", "tries": 240, "path": "None was found, which doesn't show that the reaction is slow.", "lowest_complexes_found": [{"what": "the products' complex", "enthalpy_over_the_free_reactants_at_298_K_kJ_mol": {"ωB97M-V": -147.3, "PW6B95-D3(BJ)": -145.8, "PBE0-D3(BJ)": -160.0, "r²SCAN-D4": -171.9, "range": "26.1 kJ/mol, 17% of their mean size", "signs": "agree"}, "entropy_at_298_K_J_mol_K": -150.1, "parting": ["Rh–Cl 3.94 Å, order 0.02", "Si–H 2.60 Å, order 0.04"], "forming": ["Rh–H 1.51 Å, order 0.92", "Si–Cl 2.05 Å, order 1.17"], "other_bonds_between_the_two": ["Rh–Si 2.27 Å, order 0.73", "Rh–H 1.89 Å, order 0.26", "Rh–H 1.89 Å, order 0.26"], "charge_on_the_first_reactants_atoms_e": -0.1}, {"what": "the reactants' complex", "enthalpy_over_the_free_reactants_at_298_K_kJ_mol": {"ωB97M-V": -126.8, "PW6B95-D3(BJ)": -130.0, "PBE0-D3(BJ)": -144.7, "r²SCAN-D4": -160.2, "range": "33.4 kJ/mol, 24% of their mean size", "signs": "agree"}, "entropy_at_298_K_J_mol_K": -128.7, "parting": ["Rh–Cl 2.24 Å, order 0.89", "Si–H 1.70 Å, order 0.43"], "forming": ["Rh–H 1.62 Å, order 0.51", "Si–Cl 4.43 Å, order 0.06"], "other_bonds_between_the_two": ["Rh–Si 2.37 Å, order 0.71"], "charge_on_the_first_reactants_atoms_e": -0.03}]}], "run_times": ["search over shapes, conformers and spins, with the learned potential OrbMol-v2, 4 runs (4 to 5 atoms): 12 to 20 s each on 4 vCPUs (AMD EPYC, Intel Xeon).", "ωB97X-D3(BJ) relaxations and vibrations, and single points in four functionals, in PySCF, 2 runs (4 atoms): 131 to 436 s each on 16 vCPUs (AMD EPYC).", "ωB97X-D3(BJ) relaxations and vibrations, and single points in four functionals, in PySCF, 2 runs (5 atoms): 24 to 37 s each on 4 vCPUs (AMD EPYC).", "search for a reaction's path, with the learned potential OrbMol-v2, 2 runs (9 atoms): 173 to 327 s each on 16 vCPUs (AMD EPYC).", "ωB97X-D3(BJ) relaxation of a complex, its vibrations, and single points in four functionals, in PySCF, 2 runs (9 atoms): 173 to 186 s each on 8 vCPUs (AMD EPYC, Intel Xeon).", "CCSD(T) in a triple-zeta basis, and MP2 in that and a quadruple-zeta one, in PySCF, 4 runs (4 to 5 atoms): 24 to 71 s each on 4 vCPUs (AMD EPYC)."]}